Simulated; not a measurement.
{"formula": "Sr(OH)I·4H2O", "space_group": "P-1", "property": "effective masses", "method": {"name": "r²SCAN+rVV10 without spin–orbit coupling or phonons, as the bare bands' conductivity masses, averaged over each edge's carriers at 300 K", "program": "The DFT code and BoltzTraP2 26.3.1", "known_error": "In our tests against HSE06 with spin–orbit coupling, r²SCAN's mean masses were 8% off for the electrons of 12 semiconductors and 13% off for the holes of nine, which were mostly too light."}, "notes": ["A carrier's mass is the harmonic mean over directions.", "The distance to the next band is the least at one k-point, among the states within 0.1 eV of the edge.", "Spin–orbit coupling on its heavy atoms can change the masses markedly.", "Values are capped at 50 mₑ. A heavier mass is only rough, and the interpolation's noise can make it far too light.", "Coordinates of k are in the reciprocal axes of the conventional cell.", "The remaining notes are on the crystal's structure and ground state.", "The gap in r²SCAN+rVV10 is typically 20 to 30% too narrow, by our tests.", "With spin–orbit coupling a gap in r²SCAN+rVV10 is usually too narrow, so it needn't be nearer the real one than the gap without."], "caution": "Some of these results are doubtful; see the notes after them.", "values": {"electron_mass_mₑ": 0.42, "electron_masses_by_direction_mₑ": {"at 19° from a": 0.36, "at 18° from the normal to the ac plane": 0.4, "at 5° from the normal to the ab plane": 0.52}, "electron_mass_within_layers_mₑ": 0.38, "electron_density_of_states_mass_mₑ": 0.41, "effective_density_of_conduction_states_at_300_K_per_cm3": 6.7e+18, "conduction_bottom_at": "Γ", "distance_to_the_next_conduction_band_eV": 1.64, "hole_mass_mₑ": 2.0, "hole_masses_by_direction_mₑ": {"at 15° from the normal to the ac plane": 0.74, "at 15° from a": 8.5, "normal to the ab plane": "over 50"}, "hole_mass_within_layers_mₑ": 1.4, "hole_density_of_states_mass_mₑ": 6.7, "effective_density_of_valence_states_at_300_K_per_cm3": 4.4e+20, "valence_top_at": "near k = (−0.19, 0.13, 0.13)", "distance_to_the_next_valence_band_eV": 0.39}, "structure": {"cell": {"a": 5.931, "b": 7.709, "c": 8.035, "alpha": 89.97, "beta": 91.91, "gamma": 107.52}, "sites": [["Sr", "2i", 0.1734, 0.2833, 0.0307], ["O", "2i", 0.1395, 0.5669, 0.851], ["O", "2i", 0.1733, 0.9937, 0.8505], ["O", "2i", 0.2018, 0.8207, 0.1743], ["O", "2i", 0.4528, 0.5909, 0.1555], ["O", "2i", 0.4804, 0.1527, 0.1702], ["H", "2i", 0.0981, 0.5363, 0.7343], ["H", "2i", 0.1429, 0.8073, 0.2873], ["H", "2i", 0.1383, 0.0169, 0.735], ["H", "2i", 0.2906, 0.6717, 0.8474], ["H", "2i", 0.3111, 0.9505, 0.1684], ["H", "2i", 0.3125, 0.9443, 0.8438], ["H", "2i", 0.3625, 0.6804, 0.1632], ["H", "2i", 0.4644, 0.1731, 0.2878], ["H", "2i", 0.4855, 0.4144, 0.7311], ["I", "2i", 0.1668, 0.2848, 0.4903]], "relaxed_in": "r²SCAN+rVV10", "starting_structure": "a guess, made by putting other elements into another crystal's structure, and relaxing or resizing it with learned potentials"}, "ground_state": {"method": "r²SCAN+rVV10", "program": "dft", "energy_above_hull_meV_per_atom": 0, "magnetic_order": "none"}, "notes_on_the_results": {"notes": ["Holes, whose edge lies at a point near k = (−0.19, 0.13, 0.13): 0.74 mₑ at 15° from the normal to the ac plane, 8.46 at 15° from a and 230 normal to the ab plane, with a harmonic mean of 2.05. Within the layers the mass runs from 0.74 mₑ at 15° from the normal to the ac plane to 8.46 at 15° from a, with a harmonic mean of 1.37. Their density-of-states mass, with all bands and valleys, is 6.74 mₑ. At the edge's own wavevector, the next band lies 0.66 eV lower. Among the states within 0.1 eV of the edge, that vertical distance falls to about 0.39 eV.", "With spin–orbit coupling the valence top is at Γ, so the holes' masses may differ from these."]}, "run_times": {"this_property": ["r²SCAN+rVV10 single point with band energies, 6 runs (32 atoms, 24 k-points): from 6 s (bands at 1 k-point) to 35 s (bands at 268 k-points) on 16 vCPUs, summing to 1.9 min.", "BoltzTraP2, band interpolation and Boltzmann transport (32 atoms, 3 bands, 595 irreducible k-points): 7 s on 4 vCPUs (AMD EPYC).", "Together these used 32 vCPU-minutes."]}}